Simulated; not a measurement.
{"material": "C2/c Al₂Ge₂O₇(11-1) on Fm-3m PbS(110)", "family": "junctions of semiconductors and insulators", "design": {"substrate": "PbS", "film": "Al2Ge2O7", "fit": 1}, "method": "One abrupt interface between two stoichiometric slabs in vacuum, at 0 K, with the film strained to the substrate. Indices are on the axes of each space group's standard setting. Each crystal was relaxed beforehand in r²SCAN+rVV10 in VASP. The learned potential PET-MAD ranked its faces and endings, and with D3 chose the arrangement, and but for magnetic metals and some other magnets set the film's thinning and inner displacements and each slab's far face, which DFT holds as they are. r²SCAN+rVV10 in our DFT code (PAW, 480 eV, dipole correction) relaxed up to 6 Å on each side of the interface, and the same atoms of each slab alone, for up to three pairs of endings. The values are those of the pair with the highest work of separation less the cost of its two cuts, which is the potential's less what the bare slabs gain in DFT. Band edges are those of the unstrained bulk crystals in HSE06, plus any spin–orbit shift, lined up by the atoms' potentials in each slab's middle, and followed to the interface along any field there. The spin–orbit shifts of PbS are HSE06's own, on that build. They're how far the whole zone's edges move, against the mean potential, when the coupling is turned on. The spin–orbit shifts of Al₂Ge₂O₇ are from r²SCAN in VASP.", "check_against_measurements": {"summary": "The valence offsets were compared with published measurements on 103 pairs, whatever face was measured, and the conduction offsets on 40, many of them derived from measured gaps. They were 0.91 and 0.93 eV off (root mean square). Half of the valence offsets were within 0.38 eV, but 19 missed by over 1 eV, and the worst by 3.9 eV. Sorted afterwards, those with a face that is said to be made neutral by a partly filled plane, or with a warning of a field, did no better than predicting no change, and those with a gap of over 6 eV were about 1.2 eV off. The work and the dipole are unchecked. About a fifth of the library was added after this comparison: most of its magnets, ordered alloys and semimetals, every crystal of over 24 atoms, and those with Pr, Nd or a noble gas.", "properties": {"valence offset": {"bar": "missed, with a mean error in a change of 0.92 eV, against a bar of 0.35 and 1.76 for predicting no change", "least_change_taken_as_resolved": "0.95 eV"}, "conduction offset": {"bar": "missed, with a mean error in a change of 0.70 eV, against a bar of 0.35 and 1.42 for predicting no change", "least_change_taken_as_resolved": "0.95 eV"}}}, "known_limit": "Our DFT code often warns that a k-mesh, which is shifted off Γ, lacks the crystal's symmetry. For 107 bulk crystals with that warning, the HSE06 gaps were within 0.1 eV of VASP's. Its effect on the slabs is untested.", "warnings": ["Nothing tests how far the two crystals would react in time, or whether this interface could be grown. Other faces, endings or oxygen contents can give very different values."], "caution": "Some of these results are doubtful; see the notes after them.", "substrate": {"formula": "PbS", "space_group": "Fm-3m", "lattice_lengths_A": [5.944, 5.944, 5.944], "face": "(110)", "cells_in_the_ending": 1, "outer_planes_before_relaxing": "PbS, PbS at 2.1 Å", "on_the_relaxed_bare_face": "each element's outermost atom lies at a depth of 0.0 Å for Pb and 0.1 Å for S", "hse06_gap_eV": 0.3, "r2scan_rvv10_gap_without_spin_orbit_coupling_eV": 0.59, "spin_orbit_coupling_included": true, "bare_ionisation_energy_eV": 4.55, "bare_electron_affinity_eV": 4.25}, "film": {"formula": "Al2Ge2O7", "space_group": "C2/c", "lattice_lengths_A": [7.105, 7.725, 9.703], "face": "(11-1)", "cells_in_the_ending": 1, "outer_planes_before_relaxing": "AlO₃, AlO at 0.7 Å, Ge₂ at 1.2 Å, O₃ at 1.8 Å", "on_the_relaxed_bare_face": "each element's outermost atom lies at a depth of 0.0 Å for O, 0.5 Å for Al and 1.0 Å for Ge", "note": "The lattice lengths are the unstrained crystal's, and the bare levels the strained film's.", "hse06_gap_eV": 5.66, "r2scan_rvv10_gap_without_spin_orbit_coupling_eV": 4.42, "spin_orbit_coupling_included": true, "bare_ionisation_energy_eV": 9.5, "bare_electron_affinity_eV": 3.84}, "fit": "2 cells of Al₂Ge₂O₇(11-1) on 4 of PbS(110), with [1-10] along [1-1-1], in 99.9 Å² and 264 atoms; the film is strained by +4.7% and −4.2% in the plane and −0.4% along its normal", "values": {"valence_offset_eV": -3.78, "conduction_offset_eV": 1.57, "work_of_separation_J_per_m2": 0.46, "shortest_distance_across_A": 2.28, "interface_dipole_eV": 1.17, "alignment": "straddling (type I), with the lower conduction edge in PbS and the higher valence edge in PbS"}, "standard_errors": {}, "definitions": {"valence_offset_eV": "The film's valence edge less the substrate's.", "conduction_offset_eV": "The film's conduction edge less the substrate's.", "work_of_separation_J_per_m2": "The energy to part the interface into two relaxed slabs, with the film still strained.", "shortest_distance_across_A": "The shortest distance between an atom of the substrate and one of the film.", "interface_dipole_eV": "How far joining raises the film's levels against the substrate's, from where a common vacuum level puts them."}, "search": ["the learned potential PET-MAD, with D3's dispersion, relaxed 32 placings, and has a work of separation of 0.53 J/m² for this one", "PbS ends, before relaxing and in one cell of its face, in PbS, PbS at 2.1 Å", "Al₂Ge₂O₇ ends, before relaxing and in one cell of its face, in AlO₃, AlO at 0.7 Å, Ge₂ at 1.2 Å, O₃ at 1.8 Å"], "other_endings": [], "bonding": "shortest distance across 2.28 Å (Al–S, the film's atom first); contacts within 1.17 times their covalent radii and 0.7 Å of both atoms' shortest: Al–S 2.0 per nm² at 2.28–2.34 Å, O–Pb 2.0 per nm² at 2.31–2.43 Å, Ge–S 1.0 per nm² at 2.48 Å", "structure": {"cell_A": [[8.407, 5.944, 0.0], [-8.407, 5.944, 0.0], [0.0, 0.0, 56.0]], "symbols": "Pb S Pb S Pb S Pb S Pb S Pb S Pb S Pb S Pb S Pb S Pb S Pb S Pb S Pb S Pb S Pb S Pb S Pb S Pb S Pb S Pb S Pb S Pb S Pb S Pb S Pb S Pb S Pb S Pb S Pb S Pb S Pb S Pb S Pb S Pb S Pb S Pb S Pb S Pb S Pb S Pb S Pb S Pb S Pb S O O O Al O Al Ge Ge O O O O O O Ge Ge Al O Al O O O O O O Al O Al Ge Ge O O O O O O Ge Ge Al O Al O O O O O O Al O Al Ge Ge O O O O O O Ge Ge Al O Al O O O O O O Al O Al Ge Ge O O O O O O Ge Ge Al O Al O O O O O O Al O Al Ge Ge O O O O O O Ge Ge Al O Al O O O O O O Al O Al Ge Ge O O O O O O Ge Ge Al O Al O O O O O O Al O Al Ge Ge O O O O O O Ge Ge Al O Al O O O O O O Al O Al Ge Ge O O O O O O Ge Ge Al O Al O O O", "substrate_atoms": 88, "positions_from_the_learned_potential_A": [[-4.2, 6.17, 7.0], [-4.21, 8.83, 7.07], [-2.1, 8.96, 8.91], [-2.1, 5.98, 8.85], [-4.2, 6.03, 11.22], [-4.2, 8.81, 11.25], [-2.1, 8.92, 13.24], [-2.1, 5.94, 13.24], [-4.2, 5.94, 15.34], [4.2, 2.97, 15.34], [-2.1, 8.92, 17.44], [-2.1, 5.94, 17.44], [-4.2, 5.94, 19.55], [4.2, 2.97, 19.55], [-2.1, 8.92, 21.65], [-2.1, 5.94, 21.65], [-4.26, 5.96, 23.75], [4.12, 3.0, 23.61], [-2.15, 8.87, 25.75], [-1.88, 5.87, 26.08], [-4.04, 5.88, 27.89], [-4.26, 8.86, 27.58], [0.0, 0.22, 7.0], [-0.0, 2.88, 7.07], [2.1, 3.02, 8.91], [-6.3, 5.98, 8.85], [-0.0, 0.08, 11.22], [0.0, 2.87, 11.25], [2.1, 2.97, 13.24], [-6.3, 5.94, 13.24], [0.0, 0.0, 15.34], [0.0, 2.97, 15.34], [2.1, 2.97, 17.44], [-6.3, 5.94, 17.44], [0.0, 0.0, 19.55], [0.0, 2.97, 19.55], [2.1, 2.97, 21.65], [-6.3, 5.94, 21.65], [8.39, 5.94, 23.72], [0.01, 3.01, 23.58], [1.78, 3.01, 26.39], [-6.37, 5.87, 25.81], [8.28, 5.89, 27.66], [0.26, 3.41, 28.93], [0.0, 6.17, 7.0], [-0.0, 8.83, 7.07], [2.1, 8.96, 8.91], [2.1, 5.98, 8.85], [-0.0, 6.03, 11.22], [0.0, 8.81, 11.25], [2.1, 8.92, 13.24], [2.1, 5.94, 13.24], [0.0, 5.94, 15.34], [0.0, 8.92, 15.34], [2.1, 8.92, 17.44], [2.1, 5.94, 17.44], [0.0, 5.94, 19.55], [0.0, 8.92, 19.55], [2.1, 8.92, 21.65], [2.1, 5.94, 21.65], [0.01, 5.86, 23.78], [0.1, 8.94, 23.65], [2.01, 8.91, 25.97], [2.09, 5.82, 26.03], [-0.18, 6.07, 28.48], [-0.16, 9.22, 27.64], [4.2, 6.17, 7.0], [4.2, 8.83, 7.07], [-2.1, 3.02, 8.91], [6.31, 5.98, 8.85], [4.2, 6.03, 11.22], [4.21, 8.81, 11.25], [-2.1, 2.97, 13.24], [6.3, 5.94, 13.24], [4.2, 5.94, 15.34], [-4.2, 2.97, 15.34], [-2.1, 2.97, 17.44], [6.3, 5.94, 17.44], [4.2, 5.94, 19.55], [-4.2, 2.97, 19.55], [-2.1, 2.97, 21.65], [6.3, 5.94, 21.65], [4.13, 5.86, 23.79], [-4.04, 3.04, 23.87], [-2.11, 2.94, 25.89], [6.17, 5.88, 25.78], [4.04, 5.59, 27.94], [-4.02, 3.06, 27.85], [-2.74, 6.17, 48.99], [-5.96, 6.71, 48.86], [-0.75, 1.34, 49.0], [-4.26, 6.76, 48.22], [4.5, 8.2, 48.78], [-2.2, 2.14, 48.28], [0.81, 0.97, 48.24], [-1.36, 5.41, 48.2], [-1.84, 3.79, 47.57], [5.18, 5.36, 47.27], [-4.28, 5.93, 46.72], [0.38, 11.37, 47.24], [-1.34, 6.19, 46.62], [-2.08, 1.66, 46.52], [5.55, 6.19, 45.82], [-4.83, 4.58, 45.88], [-1.81, 3.26, 45.69], [-0.17, 3.65, 45.15], [0.36, 11.22, 45.32], [-3.38, 3.97, 45.05], [-1.98, 8.26, 44.95], [6.85, 5.32, 44.98], [-4.02, 6.81, 44.19], [0.51, 0.88, 44.26], [-2.12, 2.25, 44.01], [-1.73, 9.75, 43.94], [-1.2, 5.78, 43.7], [-3.68, 3.08, 43.41], [-0.7, 1.63, 43.14], [-2.77, 6.13, 43.1], [-3.43, 4.63, 42.49], [0.15, 3.0, 42.5], [-1.62, 9.55, 42.23], [7.3, 6.47, 41.9], [-2.86, 7.07, 41.64], [-3.5, 2.47, 41.64], [0.05, 3.94, 41.03], [-6.23, 5.47, 41.0], [-3.24, 4.02, 40.72], [-1.52, 4.29, 40.44], [7.42, 6.26, 40.2], [-4.8, 4.85, 40.12], [-7.46, 6.25, 39.97], [5.48, 6.27, 39.9], [-1.13, 10.69, 39.25], [-0.8, 1.79, 39.18], [-3.46, 3.19, 39.02], [1.13, 1.78, 38.95], [-2.54, 6.72, 38.71], [-5.02, 4.02, 38.42], [-2.03, 2.57, 38.15], [0.09, 10.04, 38.11], [-4.77, 5.57, 37.5], [-1.19, 3.95, 37.51], [1.24, 1.57, 37.24], [5.97, 7.41, 36.91], [0.0, 10.98, 36.65], [3.57, 9.36, 36.65], [-1.28, 4.88, 36.04], [-7.57, 6.41, 36.01], [-4.58, 4.96, 35.73], [-2.85, 5.23, 35.45], [6.05, 7.24, 35.21], [-1.95, 8.7, 35.14], [-0.4, 1.24, 34.91], [-0.11, 4.21, 34.86], [5.91, 5.6, 34.47], [-2.14, 2.69, 33.97], [-4.8, 4.14, 34.0], [-0.24, 2.71, 33.82], [0.34, 10.49, 33.95], [-2.18, 7.89, 33.46], [-3.35, 3.68, 33.08], [-1.19, 10.99, 33.4], [-1.82, 9.52, 32.67], [-2.58, 5.15, 32.52], [0.0, 2.72, 31.95], [-3.79, 2.98, 31.6], [7.27, 6.22, 32.15], [-2.25, 7.46, 31.6], [-2.95, 5.97, 31.01], [-0.7, 1.4, 30.89], [-1.63, 9.0, 30.97], [-4.63, 6.16, 30.47], [4.61, 8.22, 30.03], [0.71, 0.58, 30.14], [6.24, 7.43, 29.94], [-2.23, 5.62, 29.48], [1.46, 9.14, 48.99], [-1.75, 9.68, 48.86], [3.45, 4.31, 49.0], [-0.06, 9.74, 48.22], [0.29, 5.23, 48.78], [2.01, 5.11, 48.28], [5.01, 3.94, 48.24], [2.84, 8.38, 48.2], [2.36, 6.76, 47.57], [0.98, 2.38, 47.27], [-0.08, 8.91, 46.72], [-3.82, 8.4, 47.24], [2.86, 9.16, 46.62], [2.13, 4.63, 46.52], [1.34, 3.22, 45.82], [-0.63, 7.55, 45.88], [2.39, 6.23, 45.69], [4.03, 6.63, 45.15], [-3.84, 8.25, 45.32], [0.82, 6.95, 45.05], [-6.18, 5.29, 44.95], [2.65, 2.35, 44.98], [0.19, 9.78, 44.19], [4.72, 3.86, 44.26], [2.08, 5.22, 44.01], [-5.93, 6.78, 43.94], [3.0, 8.75, 43.7], [0.52, 6.05, 43.41], [3.51, 4.6, 43.14], [1.43, 9.1, 43.1], [0.77, 7.6, 42.49], [4.35, 5.98, 42.5], [-5.82, 6.58, 42.23], [3.1, 3.5, 41.9], [1.34, 10.04, 41.64], [0.71, 5.45, 41.64], [4.26, 6.91, 41.03], [-2.03, 8.44, 41.0], [0.96, 6.99, 40.72], [2.69, 7.26, 40.44], [3.21, 3.29, 40.2], [-0.6, 7.82, 40.12], [-3.26, 9.22, 39.97], [1.27, 3.3, 39.9], [-5.33, 7.71, 39.25], [3.4, 4.77, 39.18], [0.74, 6.17, 39.02], [5.34, 4.75, 38.95], [1.66, 9.69, 38.71], [-0.82, 6.99, 38.42], [2.17, 5.54, 38.15], [-4.11, 7.07, 38.11], [-0.57, 8.54, 37.5], [3.01, 6.92, 37.51], [5.45, 4.54, 37.24], [1.76, 4.44, 36.91], [-4.2, 8.01, 36.65], [-0.63, 6.39, 36.65], [2.92, 7.86, 36.04], [-3.36, 9.38, 36.01], [-0.38, 7.94, 35.73], [1.35, 8.21, 35.45], [1.82, 4.21, 35.23], [-6.12, 5.81, 35.15], [3.77, 4.13, 34.95], [4.14, 7.23, 34.89], [1.65, 2.72, 34.22], [2.06, 5.65, 34.18], [-0.6, 7.06, 33.96], [3.99, 5.66, 34.03], [-3.92, 7.63, 33.69], [-6.41, 4.88, 33.52], [0.85, 6.43, 33.13], [-5.5, 7.99, 33.2], [-6.3, 6.52, 32.65], [1.76, 7.82, 32.63], [4.25, 5.55, 32.32], [0.53, 5.36, 31.8], [2.81, 3.13, 31.76], [1.98, 10.26, 31.67], [1.66, 8.6, 31.08], [4.0, 4.42, 31.07], [-6.28, 5.94, 30.98], [0.01, 8.68, 30.52], [1.24, 3.99, 30.93], [5.45, 3.94, 30.23], [2.68, 4.84, 30.02], [2.81, 7.92, 29.98]], "relaxed_positions_A": [[-4.2, 6.17, 7.0], [-4.21, 8.83, 7.07], [-2.1, 8.96, 8.91], [-2.1, 5.98, 8.85], [-4.2, 6.03, 11.22], [-4.2, 8.81, 11.25], [-2.1, 8.92, 13.24], [-2.1, 5.94, 13.24], [-4.2, 5.94, 15.34], [4.2, 2.97, 15.34], [-2.1, 8.92, 17.44], [-2.1, 5.94, 17.44], [-4.2, 5.94, 19.55], [4.2, 2.97, 19.55], [-2.1, 8.92, 21.65], [-2.1, 5.94, 21.65], [-4.25, 5.9, 23.71], [4.0, 2.99, 23.77], [-2.08, 8.82, 25.78], [-1.82, 5.83, 26.13], [-4.04, 5.89, 27.87], [-4.2, 8.82, 27.58], [0.0, 0.22, 7.0], [-0.0, 2.88, 7.07], [2.1, 3.02, 8.91], [-6.3, 5.98, 8.85], [-0.0, 0.08, 11.22], [0.0, 2.87, 11.25], [2.1, 2.97, 13.24], [-6.3, 5.94, 13.24], [0.0, 0.0, 15.34], [0.0, 2.97, 15.34], [2.1, 2.97, 17.44], [-6.3, 5.94, 17.44], [0.0, 0.0, 19.55], [0.0, 2.97, 19.55], [2.1, 2.97, 21.65], [-6.3, 5.94, 21.65], [8.38, 5.89, 23.7], [-0.01, 3.01, 23.59], [2.1, 2.88, 25.9], [-6.34, 5.86, 25.78], [8.33, 5.86, 27.65], [0.14, 3.23, 29.14], [0.0, 6.17, 7.0], [-0.0, 8.83, 7.07], [2.1, 8.96, 8.91], [2.1, 5.98, 8.85], [-0.0, 6.03, 11.22], [0.0, 8.81, 11.25], [2.1, 8.92, 13.24], [2.1, 5.94, 13.24], [0.0, 5.94, 15.34], [0.0, 8.92, 15.34], [2.1, 8.92, 17.44], [2.1, 5.94, 17.44], [0.0, 5.94, 19.55], [0.0, 8.92, 19.55], [2.1, 8.92, 21.65], [2.1, 5.94, 21.65], [0.03, 5.85, 23.74], [0.09, 8.94, 23.63], [2.08, 8.82, 26.0], [2.12, 5.85, 25.98], [-0.15, 6.01, 28.44], [-0.11, 9.16, 27.68], [4.2, 6.17, 7.0], [4.2, 8.83, 7.07], [-2.1, 3.02, 8.91], [6.31, 5.98, 8.85], [4.2, 6.03, 11.22], [4.21, 8.81, 11.25], [-2.1, 2.97, 13.24], [6.3, 5.94, 13.24], [4.2, 5.94, 15.34], [-4.2, 2.97, 15.34], [-2.1, 2.97, 17.44], [6.3, 5.94, 17.44], [4.2, 5.94, 19.55], [-4.2, 2.97, 19.55], [-2.1, 2.97, 21.65], [6.3, 5.94, 21.65], [4.14, 5.91, 23.77], [-4.0, 3.02, 23.93], [-2.03, 2.89, 25.94], [6.18, 5.85, 25.81], [4.08, 5.55, 27.88], [-4.01, 3.05, 27.87], [-2.73, 6.22, 48.99], [-5.95, 6.76, 48.85], [-0.75, 1.39, 49.0], [-4.25, 6.82, 48.21], [4.5, 8.25, 48.78], [-2.19, 2.19, 48.27], [0.82, 1.02, 48.23], [-1.35, 5.46, 48.19], [-1.83, 3.84, 47.56], [5.19, 5.41, 47.26], [-4.28, 5.99, 46.72], [0.39, 11.42, 47.23], [-1.33, 6.24, 46.61], [-2.07, 1.71, 46.51], [5.55, 6.24, 45.81], [-4.82, 4.63, 45.87], [-1.8, 3.31, 45.68], [-0.17, 3.71, 45.15], [0.37, 11.28, 45.31], [-3.38, 4.03, 45.04], [-1.97, 8.31, 44.94], [6.86, 5.37, 44.97], [-4.01, 6.86, 44.18], [0.52, 0.94, 44.25], [-2.11, 2.3, 44.01], [-1.72, 9.81, 43.93], [-1.19, 5.83, 43.69], [-3.67, 3.13, 43.4], [-0.69, 1.68, 43.13], [-2.76, 6.18, 43.1], [-3.42, 4.68, 42.48], [0.15, 3.06, 42.49], [-1.61, 9.6, 42.22], [7.31, 6.53, 41.89], [-2.85, 7.12, 41.63], [-3.49, 2.53, 41.64], [0.06, 3.99, 41.03], [-6.22, 5.52, 40.99], [-3.23, 4.07, 40.72], [-1.51, 4.34, 40.43], [7.43, 6.32, 40.19], [-4.8, 4.9, 40.12], [-7.45, 6.3, 39.96], [5.48, 6.33, 39.89], [-1.12, 10.74, 39.24], [-0.8, 1.85, 39.17], [-3.45, 3.25, 39.02], [1.14, 1.83, 38.94], [-2.53, 6.77, 38.7], [-5.01, 4.07, 38.41], [-2.03, 2.62, 38.14], [0.1, 10.1, 38.11], [-4.76, 5.62, 37.49], [-1.18, 4.0, 37.5], [1.25, 1.62, 37.24], [5.97, 7.47, 36.9], [0.01, 11.03, 36.64], [3.58, 9.41, 36.65], [-1.28, 4.94, 36.04], [-7.56, 6.46, 36.0], [-4.57, 5.02, 35.73], [-2.85, 5.29, 35.44], [6.06, 7.29, 35.19], [-1.94, 8.77, 35.15], [-0.4, 1.3, 34.95], [-0.1, 4.26, 34.87], [5.92, 5.67, 34.43], [-2.15, 2.76, 34.0], [-4.79, 4.18, 34.01], [-0.23, 2.74, 33.82], [0.33, 10.6, 33.95], [-2.17, 7.98, 33.45], [-3.35, 3.71, 33.06], [-1.19, 11.12, 33.32], [-1.8, 9.6, 32.65], [-2.58, 5.17, 32.5], [0.06, 2.78, 32.02], [-3.81, 2.96, 31.61], [7.3, 6.46, 32.19], [-2.29, 7.52, 31.63], [-2.94, 6.02, 31.0], [-0.67, 1.55, 30.76], [-1.65, 9.04, 30.95], [-4.62, 6.18, 30.48], [4.58, 8.17, 30.05], [0.69, 0.49, 30.17], [6.15, 7.33, 29.96], [-2.2, 5.74, 29.47], [1.47, 9.2, 48.99], [-1.75, 9.73, 48.85], [3.46, 4.36, 49.0], [-0.05, 9.79, 48.21], [0.3, 5.28, 48.78], [2.02, 5.17, 48.27], [5.02, 3.99, 48.23], [2.85, 8.43, 48.19], [2.37, 6.82, 47.56], [0.99, 2.44, 47.26], [-0.07, 8.96, 46.72], [-3.81, 8.45, 47.23], [2.87, 9.21, 46.61], [2.13, 4.69, 46.51], [1.35, 3.27, 45.81], [-0.62, 7.6, 45.87], [2.4, 6.29, 45.68], [4.04, 6.68, 45.15], [-3.84, 8.3, 45.31], [0.83, 7.0, 45.04], [-6.17, 5.34, 44.94], [2.66, 2.4, 44.97], [0.2, 9.84, 44.18], [4.73, 3.91, 44.25], [2.09, 5.28, 44.01], [-5.92, 6.83, 43.93], [3.01, 8.8, 43.69], [0.53, 6.1, 43.4], [3.52, 4.65, 43.13], [1.44, 9.15, 43.1], [0.78, 7.65, 42.48], [4.36, 6.03, 42.49], [-5.82, 6.63, 42.22], [3.11, 3.55, 41.89], [1.35, 10.09, 41.63], [0.72, 5.5, 41.64], [4.27, 6.97, 41.03], [-2.02, 8.5, 40.99], [0.97, 7.05, 40.72], [2.7, 7.32, 40.43], [3.22, 3.34, 40.19], [-0.59, 7.87, 40.12], [-3.25, 9.27, 39.96], [1.28, 3.35, 39.89], [-5.32, 7.77, 39.24], [3.41, 4.82, 39.17], [0.75, 6.22, 39.02], [5.35, 4.8, 38.94], [1.67, 9.74, 38.7], [-0.81, 7.05, 38.41], [2.18, 5.6, 38.14], [-4.1, 7.12, 38.11], [-0.56, 8.59, 37.49], [3.02, 6.97, 37.5], [5.45, 4.6, 37.24], [1.77, 4.5, 36.9], [-4.19, 8.06, 36.64], [-0.62, 6.44, 36.65], [2.93, 7.91, 36.04], [-3.36, 9.44, 36.0], [-0.37, 7.99, 35.73], [1.36, 8.26, 35.44], [1.83, 4.25, 35.22], [-6.11, 5.85, 35.16], [3.78, 4.21, 34.97], [4.14, 7.28, 34.9], [1.67, 2.73, 34.27], [2.06, 5.7, 34.19], [-0.61, 7.12, 33.98], [4.0, 5.72, 34.0], [-3.9, 7.7, 33.76], [-6.41, 4.9, 33.51], [0.84, 6.48, 33.14], [-5.47, 8.02, 33.22], [-6.25, 6.54, 32.66], [1.77, 7.87, 32.67], [4.22, 5.59, 32.3], [0.51, 5.42, 31.83], [2.82, 3.16, 31.81], [2.0, 10.28, 31.69], [1.66, 8.62, 31.1], [3.96, 4.45, 31.04], [-6.27, 5.95, 30.99], [-0.0, 8.69, 30.58], [1.2, 4.01, 31.0], [5.42, 3.97, 30.23], [2.6, 4.83, 30.04], [2.79, 7.92, 30.0]], "largest_force_eV_per_A": 0.062}, "notes_on_the_results": {"warnings": ["Spin–orbit coupling may close or invert PbS's gap, so its edges may be out by a few tenths of an eV.", "The joined cell has rearranged, moving an atom of S in PbS by 1.2 Å and an atom of Al in Al₂Ge₂O₇ by 1.6 Å, and another search could end elsewhere.", "The crystals have begun to react or mix, and the values include that. These atoms have lost at least half of their shortest bonds to their own crystal, and are bonded to the other: 1 O of Al₂Ge₂O₇ (from Al to Pb).", "Alone, the slab of Al₂Ge₂O₇ has rearranged, moving an atom of Al by 1.9 Å, much as in the joined cell. Its bare levels are that slab's, and the work is measured against it.", "The comparison with measurements had no search of the whole zone, and took every spin–orbit shift from r²SCAN, so it doesn't test how the edges of PbS are found here."]}, "run_times": ["structure search with the learned potential PET-MAD and D3 (264 atoms): 798 s on 16 vCPUs (AMD EPYC).", "r²SCAN+rVV10 potentials and edges of a bulk crystal in our DFT code, 2 runs (2 to 22 atoms): 5 to 6 s each on 16 vCPUs (AMD EPYC).", "HSE06 band edges of a bulk crystal in our DFT code (2 atoms): 8 s on 16 vCPUs (AMD EPYC).", "HSE06 band edges of a bulk crystal in our DFT code (22 atoms): 12 s on 60 vCPUs (AMD EPYC).", "r²SCAN+rVV10 relaxation of a slab in our DFT code, 3 runs (88 to 264 atoms): 178 to 2,135 s each on 16 vCPUs (Intel Xeon).", "r²SCAN+rVV10 single point of a slab in our DFT code, 3 runs (88 to 264 atoms): 64 to 251 s each on 16 vCPUs (Intel Xeon).", "HSE06 band edges of PbS, at listed points and over the zone, in our DFT code (2 atoms): 9 s on 16 vCPUs (AMD EPYC).", "HSE06 band edges of PbS over the zone, without and with spin–orbit coupling, each started from r²SCAN, in our DFT code (2 atoms): 54 s on 16 vCPUs (Intel Xeon).", "HSE06 band edges of Al₂Ge₂O₇, at listed points and over the zone, in our DFT code (22 atoms): 19 s on 16 vCPUs (AMD EPYC)."]}